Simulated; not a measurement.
{"formula": "VMo2B4", "space_group": "Immm", "property": "magnetic ground state among collinear orders", "method": {"name": "r²SCAN", "program": "dft", "known_error": "On metals of V to Ni other than oxides and halides in our tests, it told rightly whether a magnet has a net moment or is an antiferromagnet in 82 of 96, made strong magnets' net moments 14% too large on average, and gave moments to 13 of 22 that have no magnetic order. Its competing phases and elements may have used any of our builds. Put on one zero, their energies agreed within 0.13 meV per atom in nine of ten, but about one magnetic run in fifty ended in another state."}, "notes": ["The moments are spins alone, and a site's is that within a sphere whose radius is about 0.4 of its atom's shortest bond.", "Plain r²SCAN's moments in the antiferromagnetic metals that we tested were about right where the measured ones are large, but 1 to 2 μB too high where those are about 2 μB or less. Plain r²SCAN also gives moments, small or large, to many metals that have no magnetic order."], "caution": "Some of these results are doubtful; see the notes after them.", "structure": {"cell": {"a": 3.042, "b": 3.094, "c": 13.746}, "sites": [["V", "2a", 0, 0, 0], ["Mo", "4j", 0.5, 0, 0.1847], ["B", "4i", 0, 0, 0.4375], ["B", "4j", 0.5, 0, 0.37]], "relaxed_in": "r²SCAN", "starting_structure": "a guess, made by putting other elements into a structure that a learned potential had relaxed, and scaling its cell"}, "values": {"magnetic_order": "antiferromagnetic", "kind_of_order_is_decided_in_this_method": false, "net_moment_μB_per_formula_unit": 0.0, "site_moments_μB": {"V": [0.25, -0.25]}}, "ground_state": {"method": "r²SCAN", "program": "dft", "energy_above_hull_meV_per_atom": 24}, "notes_on_the_results": {"notes": ["The magnetic order is undecided, since the lowest states are too close to rank with confidence. The values are for one of them. Spins are opposed in all of the V–V pairs at 3.04 Å and in all at 3.09 Å. The spins form alternating (110) layers, 2.2 Å apart. Only some starts reach its moments, and DFT often gives such a metal moments that the real one lacks, so this one's may not be real.", "This is the lowest state found from seven collinear starts. With the two compared states relaxed and with the full k-points, this state lies 1.2 meV per V below the state without moments."]}}